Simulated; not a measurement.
{"material": "F-43m AlP(110) on Cmcm La₃TaO₇(001)", "family": "junctions of semiconductors and insulators", "design": {"substrate": "La3TaO7", "film": "AlP", "fit": 1}, "method": "One abrupt interface between two stoichiometric slabs in vacuum, at 0 K, with the film strained to the substrate. Each crystal was relaxed beforehand in r²SCAN+rVV10 in VASP. The learned potential PET-MAD ranked its faces and endings, and with D3 chose the arrangement, and but for a ferromagnet set the film's thinning and inner displacements and each slab's far face, which DFT holds as they are. r²SCAN+rVV10 in our DFT code (PAW, 480 eV, dipole correction) relaxed up to 6 Å on each side of the interface, and the same atoms of each slab alone, for up to three pairs of endings. The values are those of the pair with the highest work of separation less what its two cuts cost in the potential. Band edges are those of the unstrained bulk crystals in HSE06, plus any spin–orbit shift from r²SCAN in VASP, lined up by the atoms' potentials in each slab's middle, and followed to the interface along any field there.", "check_against_measurements": {"summary": "The valence offsets were compared with published measurements on 103 pairs, whatever face was measured, and the conduction offsets on 40, many of them derived from measured gaps. They were 0.91 and 0.93 eV off (root mean square). Half of the valence offsets were within 0.38 eV, but 19 missed by over 1 eV, and the worst by 3.9 eV. Sorted afterwards, those with a face that is said to be made neutral by a partly filled plane, or with a warning of a field, did no better than predicting no change, and those with a gap of over 6 eV were about 1.2 eV off. The work and the dipole are unchecked. About a fifth of the library was added after this comparison: most of its magnets, ordered alloys and semimetals, every crystal of over 24 atoms, and those with Pr, Nd or a noble gas.", "properties": {"valence offset": {"bar": "missed, with a mean error in a change of 0.92 eV, against a bar of 0.35 and 1.76 for predicting no change", "least_change_taken_as_resolved": "0.95 eV"}, "conduction offset": {"bar": "missed, with a mean error in a change of 0.70 eV, against a bar of 0.35 and 1.42 for predicting no change", "least_change_taken_as_resolved": "0.95 eV"}}}, "known_limit": "Where a line on other endings gives only their values, their warnings weren't printed. Such an ending may have a field, charge in its bands, next to no gap or rearranged atoms, as about half of those in a test of junctions did. Our DFT code often warns that a k-mesh, which is shifted off Γ, lacks the crystal's symmetry. For 107 bulk crystals with that warning, the HSE06 gaps were within 0.1 eV of VASP's. Its effect on the slabs is untested.", "warnings": ["Nothing tests whether the two crystals would react, or whether this interface could be grown. Other faces, endings or oxygen contents can give very different values."], "substrate": {"formula": "La3TaO7", "space_group": "Cmcm", "lattice_lengths_A": [11.17, 7.529, 7.749], "face": "(001)", "cells_in_the_ending": 1, "outer_planes_before_relaxing": "LaTaO₂, O₂ at 0.5 Å, La₂O₃ at 2.2 Å", "hse06_gap_eV": 4.93, "spin_orbit_coupling_included": true, "bare_ionisation_energy_eV": 6.61, "bare_electron_affinity_eV": 1.68}, "film": {"formula": "AlP", "space_group": "F-43m", "lattice_lengths_A": [5.464, 5.464, 5.464], "face": "(110)", "cells_in_the_ending": 1, "outer_planes_before_relaxing": "AlP, AlP at 1.9 Å", "hse06_gap_eV": 2.27, "spin_orbit_coupling_included": false, "bare_ionisation_energy_eV": 6.27, "bare_electron_affinity_eV": 4.01}, "fit": "2 cells of AlP(110) on 1 of La₃TaO₇(001), with [1-12] along [1-10], in 42.1 Å² and 95 atoms; the film is strained by +2.2% and −2.6% in the plane and −0.2% along its normal", "values": {"valence_offset_eV": 2.59, "conduction_offset_eV": -0.08, "work_of_separation_J_per_m2": 1.8, "shortest_distance_across_A": 1.81, "interface_dipole_eV": 2.25, "alignment": "between types I and II, as the two conduction edges are nearly level"}, "standard_errors": {}, "definitions": {"valence_offset_eV": "The film's valence edge less the substrate's.", "conduction_offset_eV": "The film's conduction edge less the substrate's.", "work_of_separation_J_per_m2": "The energy to part the interface into two relaxed slabs, with the film still strained.", "shortest_distance_across_A": "The shortest distance between an atom of the substrate and one of the film.", "interface_dipole_eV": "How far joining raises the film's levels against the substrate's, from where a common vacuum level puts them."}, "search": ["the learned potential PET-MAD, with D3's dispersion, relaxed 32 placings of 2 pairs of endings, and has a work of separation of 1.73 J/m² for this one", "La₃TaO₇ ends, before relaxing and in one cell of its face, in LaTaO₂, O₂ at 0.5 Å, La₂O₃ at 2.2 Å", "AlP ends, before relaxing and in one cell of its face, in AlP, AlP at 1.9 Å"], "other_endings": ["in the same DFT with La₃TaO₇ ending in La₂O₃, LaTaO₂ at 1.8 Å, O₂ at 2.2 Å, which ranks 0.28 J/m² behind: valence offset +2.59 eV, conduction offset −0.07 eV, dipole +3.77 eV and work of separation 1.58 J/m²"], "bonding": "shortest distance across 1.81 Å (Al–O, the film's atom first); contacts within 1.17 times their covalent radii and 0.7 Å of both atoms' shortest: Al–O 4.8 per nm² at 1.81 Å, P–Ta 2.4 per nm² at 2.71 Å, P–La 2.4 per nm² at 2.88 Å", "structure": {"cell_A": [[6.735, 0.0, 0.0], [2.527, 6.243, 0.0], [0.0, 0.0, 50.4]], "symbols": "La La O O O O O La Ta O O La La O O O O O La Ta O O La La O O O O O La Ta O O La La O O O O O La Ta O O La La O O O O O La Ta O O Al P Al P Al P Al P Al P Al P Al P Al P Al P Al P Al P Al P Al P Al P Al P Al P Al P Al P Al P Al P", "substrate_atoms": 55, "positions_from_the_learned_potential_A": [[7.39, 3.21, 6.85], [3.52, 0.59, 6.84], [4.94, 2.66, 6.77], [1.3, 1.07, 6.8], [7.79, 5.44, 6.8], [2.67, 3.55, 8.33], [4.97, 5.1, 8.33], [2.64, 6.09, 8.53], [4.61, 3.15, 8.6], [6.55, 2.86, 8.97], [4.15, 1.25, 8.96], [1.71, 2.92, 10.58], [5.91, 5.76, 10.58], [4.33, 3.56, 10.57], [8.19, 5.26, 10.54], [1.31, 0.62, 10.54], [6.57, 2.74, 12.22], [4.26, 1.19, 12.22], [0.0, 0.0, 12.49], [4.63, 3.12, 12.49], [2.7, 3.5, 12.75], [5.0, 5.06, 12.75], [7.57, 3.29, 14.42], [3.37, 0.46, 14.42], [4.9, 2.72, 14.42], [1.09, 0.97, 14.42], [7.95, 5.59, 14.42], [2.7, 3.5, 16.09], [5.0, 5.06, 16.09], [0.0, 0.0, 16.36], [4.63, 3.12, 16.36], [6.57, 2.74, 16.63], [4.26, 1.19, 16.63], [1.69, 2.96, 18.3], [5.89, 5.79, 18.3], [4.36, 3.53, 18.3], [8.17, 5.27, 18.3], [1.31, 0.65, 18.3], [6.51, 2.71, 20.24], [4.23, 1.18, 19.97], [0.03, 0.01, 20.2], [4.61, 3.09, 20.29], [2.65, 3.7, 20.29], [5.01, 5.02, 20.49], [1.48, 3.21, 22.26], [3.44, 0.2, 22.19], [4.05, 2.67, 22.24], [1.24, 0.91, 22.1], [8.09, 5.54, 22.21], [2.72, 3.66, 24.63], [4.69, 5.01, 23.54], [0.08, 0.13, 24.02], [4.73, 3.23, 24.11], [6.39, 2.56, 23.56], [4.41, 1.22, 24.68], [4.77, 3.25, 43.01], [4.87, 1.05, 43.63], [3.85, 0.36, 41.62], [6.26, 4.25, 41.52], [5.1, 3.48, 39.59], [4.98, 1.12, 39.63], [3.85, 0.37, 37.69], [6.26, 4.26, 37.69], [5.11, 3.49, 35.77], [4.99, 1.14, 35.77], [3.85, 0.37, 33.84], [6.26, 4.26, 33.84], [5.11, 3.49, 31.91], [4.99, 1.14, 31.91], [3.85, 0.38, 29.98], [6.27, 4.26, 29.99], [5.15, 3.51, 28.05], [5.0, 1.15, 28.05], [3.75, 0.41, 26.15], [6.26, 4.26, 26.07], [0.14, 0.13, 43.01], [2.77, 4.18, 43.63], [1.75, 3.48, 41.62], [1.63, 1.13, 41.52], [0.47, 0.36, 39.59], [2.87, 4.24, 39.63], [1.75, 3.49, 37.69], [1.63, 1.14, 37.69], [0.48, 0.37, 35.77], [2.89, 4.26, 35.77], [1.75, 3.49, 33.84], [1.63, 1.14, 33.84], [0.48, 0.37, 31.91], [2.89, 4.26, 31.91], [1.76, 3.49, 29.97], [1.63, 1.14, 30.03], [0.46, 0.35, 28.16], [2.9, 4.25, 28.03], [1.75, 3.37, 26.13], [1.58, 1.1, 26.29]], "relaxed_positions_A": [[7.39, 3.21, 6.85], [3.52, 0.59, 6.84], [4.94, 2.66, 6.77], [1.3, 1.07, 6.8], [7.79, 5.44, 6.8], [2.67, 3.55, 8.33], [4.97, 5.1, 8.33], [2.64, 6.09, 8.53], [4.61, 3.15, 8.6], [6.55, 2.86, 8.97], [4.15, 1.25, 8.96], [1.71, 2.92, 10.58], [5.91, 5.76, 10.58], [4.33, 3.56, 10.57], [8.19, 5.26, 10.54], [1.31, 0.62, 10.54], [6.57, 2.74, 12.22], [4.26, 1.19, 12.22], [0.0, 0.0, 12.49], [4.63, 3.12, 12.49], [2.7, 3.5, 12.75], [5.0, 5.06, 12.75], [7.57, 3.29, 14.42], [3.37, 0.46, 14.42], [4.9, 2.72, 14.42], [1.09, 0.97, 14.42], [7.95, 5.59, 14.42], [2.7, 3.5, 16.09], [5.0, 5.06, 16.09], [0.0, 0.0, 16.36], [4.63, 3.12, 16.36], [6.57, 2.74, 16.63], [4.26, 1.19, 16.63], [1.69, 2.96, 18.3], [5.89, 5.79, 18.3], [4.36, 3.53, 18.3], [8.17, 5.27, 18.3], [1.31, 0.65, 18.3], [6.51, 2.71, 20.24], [4.22, 1.18, 19.97], [0.04, 0.01, 20.21], [4.61, 3.09, 20.29], [2.66, 3.7, 20.3], [5.01, 5.02, 20.5], [1.47, 3.21, 22.27], [3.45, 0.21, 22.2], [4.06, 2.68, 22.23], [1.24, 0.91, 22.11], [8.1, 5.54, 22.21], [2.71, 3.69, 24.64], [4.7, 5.0, 23.55], [0.08, 0.13, 24.03], [4.71, 3.22, 24.11], [6.38, 2.56, 23.57], [4.42, 1.21, 24.67], [4.77, 3.25, 43.04], [4.87, 1.05, 43.66], [3.85, 0.36, 41.65], [6.26, 4.25, 41.55], [5.1, 3.48, 39.62], [4.97, 1.12, 39.66], [3.85, 0.36, 37.72], [6.26, 4.26, 37.72], [5.11, 3.49, 35.8], [4.99, 1.13, 35.8], [3.85, 0.36, 33.87], [6.26, 4.26, 33.87], [5.11, 3.49, 31.94], [4.99, 1.13, 31.94], [3.85, 0.37, 30.0], [6.27, 4.26, 30.01], [5.14, 3.51, 28.07], [4.99, 1.14, 28.06], [3.76, 0.41, 26.15], [6.25, 4.26, 26.09], [0.14, 0.13, 43.04], [2.77, 4.17, 43.66], [1.75, 3.48, 41.65], [1.63, 1.13, 41.55], [0.47, 0.35, 39.62], [2.87, 4.24, 39.66], [1.74, 3.49, 37.72], [1.62, 1.13, 37.72], [0.48, 0.36, 35.8], [2.89, 4.26, 35.8], [1.74, 3.49, 33.87], [1.62, 1.13, 33.87], [0.48, 0.36, 31.94], [2.89, 4.26, 31.94], [1.76, 3.49, 30.0], [1.63, 1.14, 30.05], [0.46, 0.35, 28.17], [2.89, 4.25, 28.05], [1.74, 3.38, 26.14], [1.58, 1.1, 26.29]], "largest_force_eV_per_A": 0.028}, "run_times": ["structure search with the learned potential PET-MAD and D3 (95 atoms): 330 s on 16 vCPUs (AMD EPYC).", "r²SCAN+rVV10 potentials and edges of a bulk crystal in our DFT code, 2 runs (2 to 22 atoms): 7 to 12 s each on 16 vCPUs (AMD EPYC).", "HSE06 band edges of a bulk crystal in our DFT code (22 atoms): 7 s on 60 vCPUs (AMD EPYC).", "HSE06 band edges of a bulk crystal in our DFT code (2 atoms): 4 s on 16 vCPUs (AMD EPYC).", "r²SCAN+rVV10 relaxation of a slab in our DFT code, 5 runs (40 to 95 atoms): 35 to 315 s each on 16 vCPUs (AMD EPYC).", "r²SCAN+rVV10 single point of a slab in our DFT code, 5 runs (40 to 95 atoms): 19 to 88 s each on 16 vCPUs (AMD EPYC)."]}